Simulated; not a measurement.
{"title": "B dissolved in RhSi, between its sites and at its vacancies", "series": ["B in silicides, at vacancies", "B in silicides, between the sites", "Light impurities in RhSi, at Rh vacancies", "Light impurities in RhSi, at Si vacancies", "Light impurities in RhSi, between the sites"], "method": "Plane-wave PAW DFT in VASP 6.6.1, in a neutral periodic cell of the ideal crystal, of fixed size, with no spin–orbit coupling. The supercells have no spin, though PBEsol tested the guest's main structures for a moment. The learned potentials PET-OMat-S 1.0 and PET-MAD-S 1.6 proposed structures and shaped the optimiser's steps, and give none of the values. r²SCAN relaxed them with quicker settings: a coarse 2×2×2 k-mesh, a smearing of 0.2 eV, a cutoff of 400 eV, and softer PAW datasets, some with fewer semicore shells. Those also gave the guest's force constants, by central differences with the host held still. Its final energies are single points at 500 eV, with the recommended or harder datasets, on a 5×5×5 mesh in the coarse mesh's density (Harris's energy), extrapolated from a smearing of 0.1 eV to none. For those each structure was given any symmetry that it had within 0.1 Å, and stretched to those datasets' lattice, which was relaxed at 800 eV. r²SCAN+rVV10, PBEsol and RPBE gave single points at those structures on the coarse mesh, stretched to each one's own lattice (for r²SCAN+rVV10 only to first order, by the pressure), and take r²SCAN's correction for the mesh and its force constants. Each relaxed its own gases and elements.", "search": "Each potential relaxed the guest from starts all over the crystal and within 2.8 Å of each vacancy, and shook the lowest forms. Forms with a neighbour of another element in the vacancy, and the guest at that neighbour's site, were also sought. r²SCAN screened the unlike low ones by single points, and relaxed the likeliest. A lower form can be missed, and the guest meets no other defect or guest. Twenty random cases were searched again, harder and from another seed but with the same potentials. They gave no lower interstitial, and one trap that was 0.04 eV lower. ", "definitions": "A solution energy is that of putting one guest atom in the crystal, in the lowest form found, and is positive where that costs energy. It's static unless it has the zero-point energies, of the guest and the gas alone. At a vacancy the guest may take the empty site or lie beside it, and the removed atom joins its own pure element (face-centred cubic Rh; diamond-cubic Si), so those energies are lower in a crystal that is poor in that element, and the sites are not for one equilibrium. A binding energy is that gained when an interstitial guest meets a vacancy that is already there. A solubility is the guests per host atom in equilibrium with 1 bar of each named gas, for an ideal gas and guests that don't meet. Above about −2 it only says how far the guest's activity must fall for the solution to be dilute, and any compound that the guest forms with the host would cap it. Values at a temperature count the guest's own harmonic vibrations and its equivalent places, but not the host's vibrations, expansion, melting or changes of phase, which can be worth a decade or two. A relaxation volume is the defect's swelling of the crystal at a fixed shape: the rise in the cell's pressure times its volume, over the bulk modulus for an even scaling of the perfect crystal. A free crystal's can differ much where the crystal is anisotropic or its atoms shift under pressure, and a small one even in sign. The strain energy is roughly what the even swelling would release, and hasn't been taken off.", "known_errors": "We found no sound measurement for this sort of guest and host, so these values are unchecked. In tests, a still finer mesh moved solution and binding energies by up to 0.07 eV (6%) in eight cases, harder datasets at 600 eV by up to 0.04 eV (1%) in six, and a self-consistent density moved five solution energies by up to 0.03 eV (1%). Seventeen metals' vacancies were within 3% of a second program's. The fine mesh's own correction can be 0.6 eV (20 to 60%), so the other methods, which borrow it, aren't wholly independent. The cell's size wasn't tested. Relaxation volumes come from the coarse mesh, and were up to 12% off for five interstitials, and probably about 20% for copper's vacancy, though one doubtful test gave 50%.", "host": {"name": "RhSi", "structure": "MnP type", "space_group": "Pnma (62)", "r²SCAN lattice constants, Å": [5.548, 3.093, 6.38], "r²SCAN bulk modulus, under a uniform stretch with no relaxation, GPa": 228, "supercell": "96 sites, about 11 Å or more from their images", "formation energy, eV per atom": {"r²SCAN": -0.84, "r²SCAN+rVV10": -0.85, "PBEsol": -0.89, "RPBE": -0.8}, "r²SCAN mean Bader charges, e": {"Rh": -0.83, "Si": 0.83}}, "forms": {"as an interstitial": {"solution energy, eV": {"from α-rhombohedral B": {"static": {"r²SCAN": 1.41, "r²SCAN+rVV10": 1.4, "PBEsol": 1.39, "RPBE": 1.35}}, "from B₂H₆, leaving H₂": {"static": {"r²SCAN": 1.54, "r²SCAN+rVV10": 1.44, "PBEsol": 1.45, "RPBE": 1.48}, "with zero-point energies": {"r²SCAN": 1.19, "r²SCAN+rVV10": 1.08, "PBEsol": 1.1, "RPBE": 1.15}}}, "agreement": "r²SCAN, r²SCAN+rVV10, PBEsol and RPBE put the static solution energy from α-rhombohedral B from 1.35 to 1.41 eV, a spread of 4% of r²SCAN's value.", "log₁₀ of the solubility in this form": {"under B₂H₆ and H₂": {"100 °C": {"r²SCAN": -12.9, "r²SCAN+rVV10": -11.5, "PBEsol": -11.8, "RPBE": -12.4}, "400 °C": {"r²SCAN": -4.9, "r²SCAN+rVV10": -4.1, "PBEsol": -4.3, "RPBE": -4.6}, "800 °C": {"r²SCAN": -1.0, "r²SCAN+rVV10": -0.5, "PBEsol": -0.7, "RPBE": -0.8}}}, "r²SCAN's lowest form": {"form": "The guest lies 2.01 Å from the nearest site, which is one of Si.", "guest's nearest atoms' distances, Å": {"Si": [2.13, 2.18, 2.18, 2.59], "Rh": [2.15, 2.15, 2.29, 2.29, 2.33]}, "guest's Bader charge, e": -0.41, "guest's Bader volume, Å³": 7.4, "quanta of the guest's vibrations, meV": [44, 65, 73], "relaxation volume, Å³": 5.7, "strain energy of the fixed cell, eV": 0.02, "atoms around the guest (x y z from it, Å)": "Si 0.37 0.00 -2.10; Rh 1.30 1.63 -0.49; Rh 1.30 -1.63 -0.49; Si -0.49 1.66 1.32; Si -0.49 -1.66 1.32; Rh -1.41 1.51 -0.98; Rh -1.41 -1.51 -0.98; Rh 1.22 0.00 1.98; Si -2.53 0.00 0.54; Si 3.11 0.00 0.43; Rh -1.51 0.00 2.78"}, "other low forms": [{"static energy over that form, eV": {"r²SCAN": 0.12, "r²SCAN+rVV10": 0.15, "PBEsol": 0.24, "RPBE": 0.15}, "in r²SCAN": {"form": "The guest lies 1.66 Å from the nearest site, which is one of Rh.", "guest's nearest atoms' distances, Å": {"Rh": [1.94, 1.94, 2.06], "Si": [2.18, 2.2, 2.49, 2.49]}, "guest's Bader charge, e": 0.03, "guest's Bader volume, Å³": 7.0, "quanta of the guest's vibrations, meV": [40, 74, 100], "relaxation volume, Å³": 8.7, "strain energy of the fixed cell, eV": 0.04, "atoms around the guest (x y z from it, Å)": "Rh 0.30 1.83 -0.57; Rh 0.30 -1.83 -0.57; Rh 0.30 0.00 2.03; Si -0.72 0.00 -2.06; Si 2.17 0.00 0.38; Si -1.50 1.61 1.16; Si -1.50 -1.61 1.16; Rh -2.46 1.58 -1.12; Rh -2.46 -1.58 -1.12; Si 1.32 1.58 -2.81; Si 1.32 -1.58 -2.81"}}]}, "at the Rh vacancy": {"lone vacancy's formation energy, eV": {"r²SCAN": 2.95, "r²SCAN+rVV10": 3.01, "PBEsol": 2.87, "RPBE": 2.73}, "solution energy, with the making of the vacancy, eV": {"from α-rhombohedral B": {"static": {"r²SCAN": 3.79, "r²SCAN+rVV10": 3.84, "PBEsol": 3.73, "RPBE": 3.55}}, "from B₂H₆, leaving H₂": {"static": {"r²SCAN": 3.92, "r²SCAN+rVV10": 3.88, "PBEsol": 3.79, "RPBE": 3.68}, "with zero-point energies": {"r²SCAN": 3.57, "r²SCAN+rVV10": 3.53, "PBEsol": 3.45, "RPBE": 3.35}}}, "binding energy, eV": {"static": {"r²SCAN": 0.58, "r²SCAN+rVV10": 0.57, "PBEsol": 0.53, "RPBE": 0.53}, "with zero-point energies": {"r²SCAN": 0.57, "r²SCAN+rVV10": 0.57, "PBEsol": 0.53, "RPBE": 0.53}}, "agreement": "r²SCAN, r²SCAN+rVV10, PBEsol and RPBE put the static binding energy from 0.53 to 0.58 eV, a spread of 9% of r²SCAN's value.", "log₁₀ of the vacancies per host atom that would trap half of the guests": {"100 °C": {"r²SCAN": -8.4, "r²SCAN+rVV10": -8.4, "PBEsol": -7.8, "RPBE": -7.9}, "400 °C": {"r²SCAN": -5.0, "r²SCAN+rVV10": -4.9, "PBEsol": -4.6, "RPBE": -4.7}, "800 °C": {"r²SCAN": -3.3, "r²SCAN+rVV10": -3.3, "PBEsol": -3.2, "RPBE": -3.1}}, "in r²SCAN": {"form": "The guest lies 1.42 Å from the nearest site, which is one of Rh. Site with no atom of its own within 0.7 Å: Rh (1.4 Å from the guest).", "guest's nearest atoms' distances, Å": {"Si": [2.06, 2.07, 2.09], "Rh": [2.11, 2.17]}, "guest's Bader charge, e": -0.96, "guest's Bader volume, Å³": 11.4, "quanta of the guest's vibrations, meV": [28, 73, 82], "relaxation volume, Å³": 1.2, "strain energy of the fixed cell, eV": 0.0, "atoms around the guest (x y z from it, Å)": "Si -1.80 -0.37 0.93; Si 0.27 0.99 1.80; Si 1.06 -0.62 -1.68; Rh 1.89 0.92 -0.07; Rh -0.71 -1.96 -0.60; Si 0.25 -2.11 1.70; Rh 2.02 -2.10 -0.01; Si 0.95 2.59 -1.52; Si -1.84 2.56 0.87; Rh 2.00 -0.56 2.57; Rh -0.79 -0.50 -3.19; Rh -0.80 -0.59 3.24; Si -2.49 1.05 -2.23"}}, "at the Si vacancy": {"lone vacancy's formation energy, eV": {"r²SCAN": 3.05, "r²SCAN+rVV10": 3.2, "PBEsol": 3.27, "RPBE": 2.77}, "solution energy, with the making of the vacancy, eV": {"from α-rhombohedral B": {"static": {"r²SCAN": 2.03, "r²SCAN+rVV10": 2.04, "PBEsol": 2.04, "RPBE": 1.94}}, "from B₂H₆, leaving H₂": {"static": {"r²SCAN": 2.16, "r²SCAN+rVV10": 2.07, "PBEsol": 2.1, "RPBE": 2.08}, "with zero-point energies": {"r²SCAN": 1.77, "r²SCAN+rVV10": 1.68, "PBEsol": 1.72, "RPBE": 1.71}}}, "binding energy, eV": {"static": {"r²SCAN": 2.43, "r²SCAN+rVV10": 2.57, "PBEsol": 2.62, "RPBE": 2.18}, "with zero-point energies": {"r²SCAN": 2.47, "r²SCAN+rVV10": 2.6, "PBEsol": 2.66, "RPBE": 2.21}}, "agreement": "r²SCAN, r²SCAN+rVV10, PBEsol and RPBE put the static binding energy from 2.18 to 2.62 eV, a spread of 18% of r²SCAN's value.", "log₁₀ of the vacancies per host atom that would trap half of the guests": {"100 °C": {"r²SCAN": -33.9, "r²SCAN+rVV10": -35.7, "PBEsol": -36.5, "RPBE": -30.4}, "400 °C": {"r²SCAN": -19.1, "r²SCAN+rVV10": -20.2, "PBEsol": -20.6, "RPBE": -17.2}, "800 °C": {"r²SCAN": -12.3, "r²SCAN+rVV10": -12.9, "PBEsol": -13.2, "RPBE": -11.1}}, "in r²SCAN": {"form": "The guest is on a site of Si, 0.02 Å from its centre.", "guest's nearest atoms' distances, Å": {"Rh": [2.31, 2.33, 2.33, 2.45, 2.45, 2.46], "Si": [2.61, 2.61]}, "guest's Bader charge, e": -0.02, "guest's Bader volume, Å³": 9.0, "quanta of the guest's vibrations, meV": [28, 37, 45], "relaxation volume, Å³": -6.0, "strain energy of the fixed cell, eV": 0.02, "atoms around the guest (x y z from it, Å)": "Rh 1.69 0.00 -1.57; Rh -1.03 1.45 1.50; Rh -1.03 -1.45 1.50; Rh 1.70 1.49 0.94; Rh 1.70 -1.49 0.94; Rh -1.03 0.00 -2.24; Si -2.01 -1.50 -0.70; Si -2.01 1.50 -0.70; Si -0.02 -3.05 0.02; Si -0.02 3.05 0.02"}}}, "run_times": ["a perfect crystal, relaxed in r²SCAN in VASP, 5 runs (1 to 12 atoms): 74 to 798 s each on 32 vCPUs (AMD EPYC, Intel Xeon).", "a perfect crystal, relaxed in PBEsol in VASP, 4 runs (1 to 12 atoms): 35 to 871 s each on 32 vCPUs (AMD EPYC, Intel Xeon).", "a perfect crystal, relaxed in RPBE in VASP, 4 runs (1 to 12 atoms): 33 to 581 s each on 32 vCPUs (AMD EPYC, Intel Xeon).", "a perfect crystal, relaxed in r²SCAN+rVV10 in VASP, 4 runs (1 to 12 atoms): 77 to 952 s each on 32 vCPUs (AMD EPYC, Intel Xeon).", "a reference gas, relaxed in r²SCAN in VASP, with its vibrations, 2 runs (2 to 8 atoms): 197 to 926 s each on 16 vCPUs (AMD EPYC).", "a reference gas, relaxed in PBEsol in VASP, with its vibrations, 2 runs (2 to 8 atoms): 195 to 347 s each on 16 vCPUs (AMD EPYC).", "a reference gas, relaxed in RPBE in VASP, with its vibrations, 2 runs (2 to 8 atoms): 90 to 338 s each on 16 vCPUs (AMD EPYC).", "a reference gas, relaxed in r²SCAN+rVV10 in VASP, with its vibrations, 2 runs (2 to 8 atoms): 550 to 2,376 s each on 16 vCPUs (AMD EPYC).", "single points in r²SCAN and r²SCAN+rVV10 in VASP, with Bader charges by critic2, and r²SCAN's levels on the fine mesh, 9 runs (95 to 97 atoms): 2,313 to 5,190 s each on 32 vCPUs (AMD EPYC, Intel Xeon).", "a PBEsol single point in VASP, on the coarse mesh, 9 runs (95 to 97 atoms): 358 to 668 s each on 16 vCPUs (AMD EPYC, Intel Xeon).", "a RPBE single point in VASP, on the coarse mesh, 9 runs (95 to 97 atoms): 416 to 855 s each on 16 vCPUs (AMD EPYC, Intel Xeon).", "a search for forms and paths with the learned potential PET-OMat-S 1.0, which only proposes structures (97 atoms): 317 s on 8 vCPUs (Intel Xeon).", "a search for forms and paths with the learned potential PET-MAD-S 1.6, which only proposes structures (97 atoms): 473 s on 8 vCPUs (Intel Xeon).", "the choice of the next runs, with any further paths from the learned potential PET-OMat-S 1.0, 4 runs: 2 to 3 s each on 4 vCPUs (AMD EPYC, Intel Xeon).", "a r²SCAN single point in VASP, to screen a proposed structure, 33 runs (95 to 97 atoms): 250 to 730 s each on 16 vCPUs (AMD EPYC, Intel Xeon).", "a r²SCAN relaxation in VASP, with the guest's force constants, 6 runs (96 to 97 atoms): 798 to 1,432 s each on 32 vCPUs (AMD EPYC, Intel Xeon).", "a r²SCAN search for a saddle in VASP, with the guest's force constants and a descent to its ends, 2 runs (97 atoms): 4,629 to 5,549 s each on 32 vCPUs (AMD EPYC, Intel Xeon).", "PBEsol single points in VASP, with and without spin, 4 runs (96 to 97 atoms): 834 to 1,368 s each on 16 vCPUs (AMD EPYC, Intel Xeon).", "a search for single sites' forms with the learned potential PET-MAD-S 1.6, which only proposes structures, 2 runs (95 atoms): 319 to 357 s each on 4 vCPUs (AMD EPYC).", "a search for single sites' forms with the learned potential PET-OMat-S 1.0, which only proposes structures, 2 runs (95 atoms): 219 to 347 s each on 4 vCPUs (AMD EPYC).", "a r²SCAN relaxation in VASP, 2 runs (95 atoms): 449 to 1,461 s each on 32 vCPUs (AMD EPYC, Intel Xeon).", "a search for the guest's forms at a vacancy with the learned potential PET-OMat-S 1.0, which only proposes structures, 4 runs (96 atoms): 99 to 374 s each on 8 vCPUs (AMD EPYC, Intel Xeon).", "a search for the guest's forms at a vacancy with the learned potential PET-MAD-S 1.6, which only proposes structures, 2 runs (96 atoms): 132 to 151 s each on 8 vCPUs (Intel Xeon)."]}